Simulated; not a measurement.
{"reaction": "Ir(EtCp) + SiHCl3 → IrH(SiCl3)(EtCp)", "what": "Oxidative addition in the gas: the metal inserts into the Si–H bond of SiHCl3.", "abbreviations": {"EtCp": "ethylcyclopentadienyl, C7H9"}, "about": "One reaction of two uncharged molecules in the gas. The first is a precursor for atomic layer or chemical vapour deposition, a fragment of one or the product of its earlier exchanges, and the other a co-reactant, etchant, by-product or radical that it may meet. Such reactions run where doses overlap, and are only analogues of those on a surface. The reaction was listed by rule, so the same pair may react faster in another way, and its molecules may never have been made. Each is taken as a monomer, though some, such as BH3 and many of Al's, dimerise. Formulas show which atoms are joined, and no multiple bonds.", "method": {"program": "PySCF 2.15.1, in Gaussian basis sets with density fitting. Elements beyond Kr have scalar-relativistic core potentials, and lighter ones no relativity.", "search": "The learned potential OrbMol-v2 searched each molecule's shapes, conformers and spins. It sought the path from random guesses with the bonds half made, and by drawing the free molecules together, and followed each saddle down on both sides. Isomers of one complex are taken to interconvert freely.", "structures": "The lowest few forms of each molecule and the lowest path's saddles were relaxed in ωB97X-D3(BJ), in def2-TZVP with def2-SVP on C and H. So were that path's intermediates, and the reactants' complex and the deepest one where the potential binds them by over 34 kJ/mol, in one whole spin. That functional also gave the harmonic vibrations (by finite differences), the dipoles, the Mayer bond orders and the Hirshfeld charges, whose free atoms are spherical, spin-restricted Hartree–Fock ones.", "energies": "Single points on those structures in def2-TZVPD, with no counterpoise correction. ωB97M-V is the main method, and each molecule has the spin that is lowest in it. Open shells are unrestricted, and so is a singlet saddle, pair's complex or molecule with a partly filled d shell, where ωB97X-D3(BJ) finds that lower. Those states were tested for stability only in that functional, from which the others start. The d⁰ molecules of Cr, Ru and Os were tested too, unless a doubt says otherwise, but are taken as open shells only where all four functionals prefer that by 8 kJ/mol or more, since exact exchange favours it. Other singlet molecules are restricted and untested. r²SCAN has no exact exchange, and usually puts barriers too low. Spin–orbit coupling is left out, but for the levels of free O, OH and halogen atoms, which are from separate first-order PBE0 runs in our DFT code.", "thermal_terms": "Ideal gases at 1 bar, of rigid rotors with unscaled harmonic vibrations, each in one conformer. The entropy of modes under about 100 cm⁻¹ is damped by Grimme's formula. All the methods share these terms.", "rates": "Transition-state theory from the free reactants over each saddle, with Eckart's tunnelling. That is in series with their meeting, as hard spheres 5 Å across, and with the products' parting, by detailed balance with such a meeting (or for a single product, with its falling apart at kT/h). They're forward rates, in the limit of high pressure, with any complex in a steady state. An error of 10 kJ/mol changes one eightfold at 300 °C. The shared entropies' error can be tenfold too, and isn't in the spread."}, "known_errors": ["Against measurements on small molecules, ωB97M-V missed three of our five marks. Its reaction enthalpies are off by 7 kJ/mol on average (8%) in 27 cases with no transition metal, which passed, and by 20 (24%) in 14 with one, which missed. Its 16 rates of abstraction are off threefold on average, which passed. Its 12 other rates are off twentyfold, and their changes between like cases by 106%, which missed. The worst are its only two of transition metals: Ti(NMe2)4 with NH3 is ten million times too slow, for no known reason, and Fe(CO)4 with H2, which changes spin, 20,000 times too fast. Its 20 activation energies are off by 7 kJ/mol (42%), which missed. In that order CCSD(T), which lacks that Ti case, is off by 6%, 16%, elevenfold, eightfold and 21%. Four more cases have no calculated rate. Nearly all the rates are of silanes and germanes, and none is of Mo, W, Ru, Rh or Ir, nor of an exchange between centres, a silylation, an addition to an oxo or a transfer of O.", "In 47 random cases with a rate, most of them small, a separate search from other random starts gave one over ten times higher in 1 (2%), by 300,000 times, and over ten times lower in 2.", "DFT refines only the potential's lowest saddle for a stage, unless that fails. "], "molecules": {"Ir(EtCp)": {"spin": "triplet", "other_spins_over_it_kJ_mol": {"singlet": {"ωB97M-V": 31.9, "PW6B95-D3(BJ)": 19.2, "PBE0-D3(BJ)": 24.8, "r²SCAN-D4": 25.7}}, "charges_e": ["Ir +0.04"], "dipole_D": 0.47, "symmetry_number": 1}, "SiHCl3": {"spin": "singlet", "reacting_bonds": ["Si–H 1.47 Å, order 0.94"], "charges_e": ["Si +0.35"], "dipole_D": 0.83, "symmetry_number": 3}, "IrH(SiCl3)(EtCp)": {"search": "This form is from a further search, which drew its ligands' loose donor atoms to the metal. It's 1 kJ/mol under the first search's in ωB97M-V, from which the path was sought.", "spin": "singlet", "reacting_bonds": ["Ir–Si 2.22 Å, order 1.09", "Ir–H 1.60 Å, order 0.84"], "charges_e": ["Ir -0.00"], "dipole_D": 4.13, "symmetry_number": 1}}, "the_parted_bond_in_the_product": "Si–H 2.47 Å, order 0.10", "reaction_enthalpy_at_298_K_kJ_mol": {"ωB97M-V": -361.7, "PW6B95-D3(BJ)": -362.4, "PBE0-D3(BJ)": -367.1, "r²SCAN-D4": -363.2, "range": "5.4 kJ/mol, 1% of their mean size", "signs": "agree"}, "of_which_zero_point_kJ_mol": 7.5, "reaction_entropy_at_298_K_J_mol_K": -201.5, "ωB97M-V_reaction_free_energy_at_1_bar_kJ_mol": {"100 °C": -285.7, "200 °C": -264.5, "300 °C": -243.4, "400 °C": -222.3}, "paths": [{"whole_spin": "singlet", "tries": 76, "path": "The lowest found. A lower one may exist.", "stages": [{"no_barrier": "On the potential the free reactants can fall together into the product with no barrier. ωB97X-D3(BJ) single points at 18 places on that approach, from +33 to -403 kJ/mol over those molecules in their lowest spins, show none over 4 kJ/mol, though one between two of them wouldn't show, and that functional and basis tend to bind more than ωB97M-V does."}]}, {"whole_spin": "triplet", "tries": 88, "path": "The lowest found. A lower one may exist.", "stages": [{"no_barrier": "On the potential the free reactants can fall together into the product with no barrier. ωB97X-D3(BJ) single points at 23 places on that approach, from -7 to -284 kJ/mol over those molecules in their lowest spins, show none over 4 kJ/mol, though one between two of them wouldn't show, and that functional and basis tend to bind more than ωB97M-V does."}]}], "rates": {"whole_spin": "singlet", "no_saddle": "The methods enter only by the reaction's free energy, so their agreement says nothing of the rate's error.", "°C": [100, 200, 300, 400], "log10_rate_constant_cm3_per_molecule_and_s": {"hard spheres": [-9.6, -9.6, -9.5, -9.5]}, "ωB97M-V_log10_chance_per_collision": [0.0, 0.0, 0.0, 0.0], "ωB97M-V_limited_at_300_°C_by": "the reactants' meeting, so this is only a ceiling, and the need to line up can make the real rate far lower"}, "doubts": ["A single product has to lose its energy in collisions, so at a reactor's low pressure the rate can be far lower, or the product may fall apart in another way.", "An open 5d shell has strong spin–orbit coupling, which is left out, and can move these energies by tens of kJ/mol.", "Some of these results are doubtful; see the notes after them."], "notes_on_the_results": {"doubts": ["The rate is the singlet path's, which the reactants in their lowest spins can reach only by a change of spin. That crossing wasn't calculated, and can make it far slower.", "In the product an atom bridges the metal and a Si (Si–Cl 2.18 Å, order 0.83), which its formula doesn't show."]}, "run_times": ["search over shapes, conformers and spins, with the learned potential OrbMol-v2, 3 runs (5 to 22 atoms): 15 to 148 s each on 4 vCPUs (AMD EPYC, Intel Xeon).", "ωB97X-D3(BJ) relaxations and vibrations, and single points in four functionals, in PySCF, 3 runs (17 to 22 atoms): 2,548 to 5,143 s each on 16 vCPUs (AMD EPYC).", "ωB97X-D3(BJ) relaxations and vibrations, and single points in four functionals, in PySCF (5 atoms): 83 s on 8 vCPUs (Intel Xeon).", "search for a reaction's path, with the learned potential OrbMol-v2, 2 runs (22 atoms): 588 to 756 s each on 16 vCPUs (AMD EPYC).", "ωB97X-D3(BJ) single points along a path, in PySCF, 2 runs (22 atoms): 2,132 to 6,723 s each on 16 vCPUs (AMD EPYC).", "ωB97X-D3(BJ) relaxation of a complex, in PySCF (22 atoms): 5,258 s on 16 vCPUs (AMD EPYC).", "search for forms with a further donor on the metal, with the learned potential OrbMol-v2 (22 atoms): 67 s on 8 vCPUs (AMD EPYC)."]}